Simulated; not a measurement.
{"series": "Diffusion of Cl along grain boundaries of Rh (fcc)", "what_changes": "the boundary", "about": "These values are gathered from the members' own records, and the series may have further members that aren't given here. A pair of members is compared in the methods that have both. The methods disagree on it if two put it in opposite orders, each by more than any stated margin, and it's otherwise too close to tell if one is within that margin. Signs are counted likewise. A percentage is null where the mean size is within the margin. Agreement between methods doesn't show that they're right.", "quantities": [{"quantity": "activation energy in the easiest direction, in eV", "methods_and_checks": ["r²SCAN forms and saddles in the DFT code, from a learned potential's search, with the other methods as single points on those structures, scaled to their own lattices. They're at 0 K, with one defect in a small periodic cell. Each activation energy counts from the lowest state in its own cell, so a boundary that binds the mover can have a higher one than the crystal and still carry more. H, B, C, N and O were made to travel only as interstitials. This sort missed its lab check, of activation energies in metals. Differences between guests in one metal were off by 0.41 eV, or 148% of their measured size. Differences between metals' self-diffusion were off by 0.50 eV, or 54% of their measured size. Most guests' measurements are of the triple product, which includes segregation, and were compared with the route's top over the guest in the perfect crystal. The median of three of our higher-energy boundaries stood for a polycrystal. Each was taken in its easiest direction, though a real polycrystal needs the harder ones too."], "members": [{"member": "Σ3 (111)[1-10] symmetric tilt boundary", "r²SCAN": 2.22, "PBEsol": 2.63, "RPBE": 2.11}, {"member": "Σ11 (113)[1-10] symmetric tilt boundary", "r²SCAN": 2.17, "PBEsol": 2.41, "RPBE": 2.01}, {"member": "Σ3 (112)[1-10] symmetric tilt boundary", "r²SCAN": 1.42, "PBEsol": 1.33, "RPBE": 1.33}, {"member": "Σ9 (221)[1-10] symmetric tilt boundary", "r²SCAN": 1.24, "PBEsol": 1.13, "RPBE": 1.15}, {"member": "Σ5 (001) twist boundary", "r²SCAN": 1.7, "PBEsol": 1.83, "RPBE": 1.53}, {"member": "Σ9 (114)[1-10] symmetric tilt boundary", "r²SCAN": 1.76, "PBEsol": 1.8, "RPBE": 1.7}, {"member": "Σ7 (321)[-111] symmetric tilt boundary", "r²SCAN": 1.73, "PBEsol": 1.9, "RPBE": 1.58}, {"member": "Σ5 (210)[001] symmetric tilt boundary", "r²SCAN": 0.96, "PBEsol": 1.08, "RPBE": 0.9}, {"member": "Σ5 (310)[001] symmetric tilt boundary", "note": "For Cl as an interstitial, or on a site beside an interstitial Rh atom, at the boundary: its highest hop along [001] moves 5 atoms at once, by 7.3 Å in all, in a cell only 9.7 Å wide, so its barrier may depend on that width.", "r²SCAN": 1.33, "PBEsol": 1.37, "RPBE": 1.24}], "agreement": {"margin": 0.05, "all methods": {"on_each_member's_sign": {"agree": 9, "disagree": 0}, "on_each_pair's_order": {"agree": 30, "disagree": 1, "too_close_to_tell": 5}}, "PBEsol against r²SCAN": {"on_each_member's_sign": {"agree": 9, "disagree": 0}, "on_each_pair's_order": {"agree": 30, "disagree": 0, "too_close_to_tell": 6}, "mean_difference": 0.106, "mean_absolute_difference_as_percent_of_the_mean_size": 9.3, "mean_absolute_difference_in_changes_between_members_as_percent_of_their_mean_size": 38.0}, "RPBE against r²SCAN": {"on_each_member's_sign": {"agree": 9, "disagree": 0}, "on_each_pair's_order": {"agree": 33, "disagree": 0, "too_close_to_tell": 3}, "mean_difference": -0.109, "mean_absolute_difference_as_percent_of_the_mean_size": 6.7, "mean_absolute_difference_in_changes_between_members_as_percent_of_their_mean_size": 9.8}}}, {"quantity": "segregation energy of the lowest state, in eV (negative where it's bound)", "methods_and_checks": ["r²SCAN forms and saddles in the DFT code, from a learned potential's search, with the other methods as single points on those structures, scaled to their own lattices. They're at 0 K, with one defect in a small periodic cell. Each activation energy counts from the lowest state in its own cell, so a boundary that binds the mover can have a higher one than the crystal and still carry more. H, B, C, N and O were made to travel only as interstitials. This sort missed its lab check, of activation energies in metals. Differences between guests in one metal were off by 0.41 eV, or 148% of their measured size. Differences between metals' self-diffusion were off by 0.50 eV, or 54% of their measured size. Most guests' measurements are of the triple product, which includes segregation, and were compared with the route's top over the guest in the perfect crystal. The median of three of our higher-energy boundaries stood for a polycrystal. Each was taken in its easiest direction, though a real polycrystal needs the harder ones too."], "members": [{"member": "Σ3 (111)[1-10] symmetric tilt boundary", "r²SCAN": -0.1, "PBEsol": -0.1, "RPBE": -0.09}, {"member": "Σ11 (113)[1-10] symmetric tilt boundary", "r²SCAN": -0.81, "PBEsol": -0.79, "RPBE": -0.73}, {"member": "Σ3 (112)[1-10] symmetric tilt boundary", "r²SCAN": -1.13, "PBEsol": -1.1, "RPBE": -1.03}, {"member": "Σ9 (221)[1-10] symmetric tilt boundary", "r²SCAN": -1.22, "PBEsol": -1.2, "RPBE": -1.11}, {"member": "Σ5 (001) twist boundary", "r²SCAN": -1.52, "PBEsol": -1.47, "RPBE": -1.38}, {"member": "Σ9 (114)[1-10] symmetric tilt boundary", "r²SCAN": -0.95, "PBEsol": -0.82, "RPBE": -0.86}, {"member": "Σ7 (321)[-111] symmetric tilt boundary", "r²SCAN": -1.6, "PBEsol": -1.61, "RPBE": -1.45}, {"member": "Σ5 (210)[001] symmetric tilt boundary", "r²SCAN": -1.55, "PBEsol": -1.58, "RPBE": -1.43}, {"member": "Σ5 (310)[001] symmetric tilt boundary", "note": "For Cl as an interstitial, or on a site beside an interstitial Rh atom, at the boundary: its highest hop along [001] moves 5 atoms at once, by 7.3 Å in all, in a cell only 9.7 Å wide, so its barrier may depend on that width.", "r²SCAN": -1.6, "PBEsol": -1.53, "RPBE": -1.45}], "agreement": {"margin": 0.05, "all methods": {"on_each_member's_sign": {"agree": 9, "disagree": 0}, "on_each_pair's_order": {"agree": 31, "disagree": 0, "too_close_to_tell": 5}}, "PBEsol against r²SCAN": {"on_each_member's_sign": {"agree": 9, "disagree": 0}, "on_each_pair's_order": {"agree": 31, "disagree": 0, "too_close_to_tell": 5}, "mean_difference": 0.0311, "mean_absolute_difference_as_percent_of_the_mean_size": 3.4, "mean_absolute_difference_in_changes_between_members_as_percent_of_their_mean_size": 9.9}, "RPBE against r²SCAN": {"on_each_member's_sign": {"agree": 9, "disagree": 0}, "on_each_pair's_order": {"agree": 32, "disagree": 0, "too_close_to_tell": 4}, "mean_difference": 0.106, "mean_absolute_difference_as_percent_of_the_mean_size": 9.1, "mean_absolute_difference_in_changes_between_members_as_percent_of_their_mean_size": 8.9}}}, {"quantity": "activation energy in the easiest direction less the perfect crystal's, in eV", "methods_and_checks": ["r²SCAN forms and saddles in the DFT code, from a learned potential's search, with the other methods as single points on those structures, scaled to their own lattices. They're at 0 K, with one defect in a small periodic cell. Each activation energy counts from the lowest state in its own cell, so a boundary that binds the mover can have a higher one than the crystal and still carry more. H, B, C, N and O were made to travel only as interstitials. This sort missed its lab check, of activation energies in metals. Differences between guests in one metal were off by 0.41 eV, or 148% of their measured size. Differences between metals' self-diffusion were off by 0.50 eV, or 54% of their measured size. Most guests' measurements are of the triple product, which includes segregation, and were compared with the route's top over the guest in the perfect crystal. The median of three of our higher-energy boundaries stood for a polycrystal. Each was taken in its easiest direction, though a real polycrystal needs the harder ones too."], "members": [{"member": "Σ3 (111)[1-10] symmetric tilt boundary", "r²SCAN": -0.51, "PBEsol": -0.55, "RPBE": -0.48}, {"member": "Σ11 (113)[1-10] symmetric tilt boundary", "r²SCAN": -0.56, "PBEsol": -0.77, "RPBE": -0.58}, {"member": "Σ3 (112)[1-10] symmetric tilt boundary", "r²SCAN": -1.32, "PBEsol": -1.85, "RPBE": -1.27}, {"member": "Σ9 (221)[1-10] symmetric tilt boundary", "r²SCAN": -1.5, "PBEsol": -2.05, "RPBE": -1.45}, {"member": "Σ5 (001) twist boundary", "r²SCAN": -1.03, "PBEsol": -1.35, "RPBE": -1.07}, {"member": "Σ9 (114)[1-10] symmetric tilt boundary", "r²SCAN": -0.97, "PBEsol": -1.37, "RPBE": -0.9}, {"member": "Σ7 (321)[-111] symmetric tilt boundary", "r²SCAN": -1.0, "PBEsol": -1.28, "RPBE": -1.02}, {"member": "Σ5 (210)[001] symmetric tilt boundary", "r²SCAN": -1.77, "PBEsol": -2.1, "RPBE": -1.7}, {"member": "Σ5 (310)[001] symmetric tilt boundary", "note": "For Cl as an interstitial, or on a site beside an interstitial Rh atom, at the boundary: its highest hop along [001] moves 5 atoms at once, by 7.3 Å in all, in a cell only 9.7 Å wide, so its barrier may depend on that width.", "r²SCAN": -1.4, "PBEsol": -1.81, "RPBE": -1.36}], "agreement": {"margin": 0.05, "all methods": {"on_each_member's_sign": {"agree": 9, "disagree": 0}, "on_each_pair's_order": {"agree": 30, "disagree": 1, "too_close_to_tell": 5}}, "PBEsol against r²SCAN": {"on_each_member's_sign": {"agree": 9, "disagree": 0}, "on_each_pair's_order": {"agree": 30, "disagree": 0, "too_close_to_tell": 6}, "mean_difference": -0.341, "mean_absolute_difference_as_percent_of_the_mean_size": 30.5, "mean_absolute_difference_in_changes_between_members_as_percent_of_their_mean_size": 36.9}, "RPBE against r²SCAN": {"on_each_member's_sign": {"agree": 9, "disagree": 0}, "on_each_pair's_order": {"agree": 33, "disagree": 0, "too_close_to_tell": 3}, "mean_difference": 0.0256, "mean_absolute_difference_as_percent_of_the_mean_size": 3.9, "mean_absolute_difference_in_changes_between_members_as_percent_of_their_mean_size": 9.6}}}, {"quantity": "activation energy of that mover's dilute flux in the easiest direction less the perfect crystal's, in eV (with the segregation energy counted)", "methods_and_checks": ["r²SCAN forms and saddles in the DFT code, from a learned potential's search, with the other methods as single points on those structures, scaled to their own lattices. They're at 0 K, with one defect in a small periodic cell. Each activation energy counts from the lowest state in its own cell, so a boundary that binds the mover can have a higher one than the crystal and still carry more. H, B, C, N and O were made to travel only as interstitials. This sort missed its lab check, of activation energies in metals. Differences between guests in one metal were off by 0.41 eV, or 148% of their measured size. Differences between metals' self-diffusion were off by 0.50 eV, or 54% of their measured size. Most guests' measurements are of the triple product, which includes segregation, and were compared with the route's top over the guest in the perfect crystal. The median of three of our higher-energy boundaries stood for a polycrystal. Each was taken in its easiest direction, though a real polycrystal needs the harder ones too."], "members": [{"member": "Σ3 (111)[1-10] symmetric tilt boundary", "r²SCAN": -0.61, "PBEsol": -0.64, "RPBE": -0.57}, {"member": "Σ11 (113)[1-10] symmetric tilt boundary", "r²SCAN": -1.37, "PBEsol": -1.55, "RPBE": -1.31}, {"member": "Σ3 (112)[1-10] symmetric tilt boundary", "r²SCAN": -2.45, "PBEsol": -2.94, "RPBE": -2.3}, {"member": "Σ9 (221)[1-10] symmetric tilt boundary", "r²SCAN": -2.72, "PBEsol": -3.25, "RPBE": -2.56}, {"member": "Σ5 (001) twist boundary", "r²SCAN": -2.56, "PBEsol": -2.82, "RPBE": -2.44}, {"member": "Σ9 (114)[1-10] symmetric tilt boundary", "r²SCAN": -1.92, "PBEsol": -2.19, "RPBE": -1.76}, {"member": "Σ7 (321)[-111] symmetric tilt boundary", "r²SCAN": -2.6, "PBEsol": -2.89, "RPBE": -2.47}, {"member": "Σ5 (210)[001] symmetric tilt boundary", "r²SCAN": -3.32, "PBEsol": -3.68, "RPBE": -3.13}, {"member": "Σ5 (310)[001] symmetric tilt boundary", "note": "For Cl as an interstitial, or on a site beside an interstitial Rh atom, at the boundary: its highest hop along [001] moves 5 atoms at once, by 7.3 Å in all, in a cell only 9.7 Å wide, so its barrier may depend on that width.", "r²SCAN": -3.0, "PBEsol": -3.34, "RPBE": -2.81}], "agreement": {"margin": 0.05, "all methods": {"on_each_member's_sign": {"agree": 9, "disagree": 0}, "on_each_pair's_order": {"agree": 33, "disagree": 1, "too_close_to_tell": 2}}, "PBEsol against r²SCAN": {"on_each_member's_sign": {"agree": 9, "disagree": 0}, "on_each_pair's_order": {"agree": 33, "disagree": 1, "too_close_to_tell": 2}, "mean_difference": -0.306, "mean_absolute_difference_as_percent_of_the_mean_size": 13.4, "mean_absolute_difference_in_changes_between_members_as_percent_of_their_mean_size": 18.3}, "RPBE against r²SCAN": {"on_each_member's_sign": {"agree": 9, "disagree": 0}, "on_each_pair's_order": {"agree": 35, "disagree": 0, "too_close_to_tell": 1}, "mean_difference": 0.133, "mean_absolute_difference_as_percent_of_the_mean_size": 5.8, "mean_absolute_difference_in_changes_between_members_as_percent_of_their_mean_size": 6.3}}}]}